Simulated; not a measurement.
{"formula": "Fr3Hg2F9", "space_group": "P-3m1", "property": "relaxed structure and formation energy", "method": {"name": "r²SCAN", "program": "dft", "known_error": "On oxides and halides in our tests, it missed measured formation enthalpies by 0.07 eV per atom and volumes by 1% on average."}, "notes": ["A learned potential took the relaxation's first steps, and DFT finished it. No distortion of lower symmetry was looked for, except any that an order of spins or orbitals brings, so the crystal may be unstable against one.", "The values with spin–orbit coupling rest on a further run, with no atom moved and the spins started along c. All the others leave it out.", "The hull is built from a list of measured and predicted phases of these elements, in the same method. Most of those were relaxed by a learned potential and then loosely by DFT, which in a few left the potential's cell as it was.", "A label such as Fr1 counts that element's sites, in the structure's order.", "The formation energy is relative to bcc Fr (a calculated form, as the solid has never been made), solid Hg and F₂ molecules.", "Our list of phases has no other structure of this formula, so none was compared.", "Nearly all the compounds of Fr from which the hull is built are copies of like elements' compounds, so a missing competing phase is likelier than usual.", "Francium has no stable isotope, so this crystal is radioactive.", "Its gap is called direct or indirect in the zone of the magnetic cell, which is twice as large as the crystal's primitive cell and folds its bands.", "r²SCAN can choose the wrong magnetic order, or give one to a crystal that really has none."], "caution": "Some of these results are doubtful; see the notes after them.", "values": {"formation_energy_eV_per_atom": -2.019, "energy_above_hull_meV_per_atom": 32, "band_gap_eV": 0.2, "gap_is_direct": true, "least_direct_gap_eV": 0.2, "density_g_per_cm3": 6.93, "volume_Å3_per_atom": 21.26, "magnetic_order": "antiferromagnetic", "kind_of_order_is_decided_in_this_method": true, "net_moment_μB_per_formula_unit": 0.0, "formation_energy_with_spin_orbit_eV_per_atom": -2.025, "band_gap_with_spin_orbit_eV": 0.19, "dimensions_of_bonding": 3, "is_polar": false, "nearest_neighbours_Å": {"Hg–F": 2.12, "Fr–F": 3.15}, "neighbours": {"Fr1": "12 F (6 at 3.15 and 6 at 3.24 Å) [FrF₁₂ cuboctahedron]", "Fr2": "12 F (3 at 3.27, 6 at 3.29 and 3 at 3.52 Å) [FrF₁₂ cuboctahedron]", "Hg": "6 F (3 at 2.12 and 3 at 2.24 Å) [HgF₆ octahedron]", "F1": "2 Hg at 2.24 Å (180° apart) and 4 Fr (2 at 3.24 and 2 at 3.52 Å)", "F2": "1 Hg at 2.12 Å and 4 Fr (1 at 3.15, 1 at 3.27 and 2 at 3.29 Å)"}, "shortest_distances_of_other_pairs_Å": {"Fr–Hg": 3.94}, "lowest_mixture_of_other_formulas": [{"formula": "Fr2HgF5", "space_group": "P4/mmm", "share_of_atoms": 0.571, "formation_energy_eV_per_atom": -2.159, "structure_is_by_analogy": true}, {"formula": "FrHgF4", "space_group": "C2/c", "share_of_atoms": 0.429, "formation_energy_eV_per_atom": -1.906, "structure_is_by_analogy": true}], "energy_above_that_mixture_meV_per_atom": 32}, "structure": {"cell": {"a": 6.481, "c": 8.183}, "sites": [["Fr", "1a", 0, 0, 0], ["Fr", "2d", "1/3", "2/3", 0.3649], ["Hg", "2d", "1/3", "2/3", 0.8504], ["F", "3e", 0.5, 0, 0], ["F", "6i", 0.1779, 0.8221, 0.7025]], "relaxed_in": "r²SCAN", "before_relaxation": {"source": "a guess, made by putting other elements into another crystal's structure, with its cell estimated from like compounds, by learned potentials and a fit to DFT's volumes", "space_group": "P-3m1", "cell": {"a": 6.471, "c": 8.198}, "sites": [["Fr", "1a", 0, 0, 0], ["Fr", "2d", "1/3", "2/3", 0.3705], ["Hg", "2d", "1/3", "2/3", 0.8459], ["F", "3e", 0.5, 0, 0], ["F", "6i", 0.1747, 0.8253, 0.6967]]}}, "notes_on_the_results": {"notes": ["Through its 6 F, Hg shares corners with 3 Hg (Hg–F–Hg 180°). That count leaves out Fr.", "The relaxed crystal is itself among the listed phases, one built by analogy with a form of Cs₃Hg₂F₉.", "In its magnetic order, a distortion strains the crystal by up to 1.2% and shifts atoms by up to 0.02 Å, which is averaged out in the structure that is given. Before that averaging, Hg has 6 F at 2.10 to 2.25 Å.", "Spin–orbit coupling changes the gap by at most a third, and on average narrows the direct gaps by under a third of the least one, so the bands are taken not to be inverted by it. Its band edges weren't searched for again with spin–orbit coupling, so its gap with that may be too wide.", "In r²SCAN, a gap as narrow as this crystal's is often half the real one, or less."]}, "run_times": {"relaxation_and_ground_state": ["The learned potential PET-MAD, first guess at the structure, which DFT may not use (14 atoms): 9 s on 4 vCPUs (AMD EPYC).", "r²SCAN single point, 5 runs (14 atoms): from 21 s (100 k-points, light settings) to 4.7 min (100 k-points, spin-polarised, light settings) on 4 vCPUs (Intel Xeon), summing to 7.2 min.", "r²SCAN single point, 9 runs (spin-polarised): from 22 s (28 atoms, 72 k-points, light settings) to 2.8 min (28 atoms, 192 k-points) on 16 vCPUs, summing to 9.5 min.", "r²SCAN relaxation, 2 runs (spin-polarised): 98 s (14 atoms, 144 k-points, 6 steps) and 1.9 min (28 atoms, 36 k-points, 5 steps) on 16 vCPUs (Intel Xeon).", "r²SCAN single point with band energies, 3 runs (28 atoms, spin-polarised): from 24 s (24 k-points, bands at 11 k-points) to 6.3 min (192 k-points, bands at 96 k-points) on 16 vCPUs, summing to 9.0 min.", "r²SCAN+SOC single point with band energies (28 atoms, 24 k-points, bands at 11 k-points): 6.5 min on 16 vCPUs (Intel Xeon).", "Together these used 8.1 vCPU-hours."]}}